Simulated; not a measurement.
{"property": "how strain changes a point defect's energies", "host": "bixbyite Y2O3", "formula": "Y2O3", "defect": "Si on a site of Y paired with a vacancy of O", "symbol": "Si_Y–v_O", "method": "Plane-wave PAW DFT, in a supercell of 160 sites with one k-point away from Γ, Gaussian smearing of 0.01 eV and no symmetry, at 0 K and without vibrations, dispersion or spin–orbit coupling. Each charge starts from its own lowest site, structure and spin, which a search of many sites, rebonded shapes and random moves had found in r²SCAN and HSE06, without strain and with an older build. HSE06 relaxed the atoms to 0.005 eV/Å without strain, and to 0.01 at each strain of the series. DD-r²SCAN and r²SCAN each moved the atoms again, without strain. Each method has its own lattice and elastic constants, and its cutoff's middle is 510 eV in HSE06, 570 eV in DD-r²SCAN and 570 eV in r²SCAN. DD-r²SCAN is a dielectric-dependent global hybrid on r²SCAN, whose 26.7% of exact exchange is the inverse of r²SCAN's optical permittivity. Each relaxed cell was searched for lower electronic states, with an open shell's net spin held. A strained one starts from the unstrained structure and magnetic order, so another form may come lower under strain. Dipoles come from the stress less the perfect supercell's, averaged over the defect's own symmetry. Charged formation energies have Kumagai and Oba's correction, with r²SCAN's static permittivity and its slope in the strain. Their dipoles take the band edge's own slope, in place of the program's estimated offset.", "known_error": "Against measurements, and as a share of their mean size, HSE06 missed the volumes of 12 dopants in Si, Ge, GaAs and diamond by 20% on average, the pressure shifts of 16 levels in Si, Ge, GaAs and InP by 19%, and the traceless dipoles of 6 defects in Si and diamond by 26%, with every clear sign right. Most of those levels' shifts are largely the band's own. No other host was checked, and so no oxide or nitride.", "definitions": "Strain and stress are positive in tension. The conventional cell's a lies along x and its b in the plane of x and y, and tensors are listed as xx, yy, zz, yz, xz and xy. The elastic dipole is minus the formation energy's slope in the strain, with the atoms' chemical potentials fixed. The relaxation volume is that energy's slope in the pressure, where 1 Å³ is 6.24 meV/GPa. It's the crystal's change of volume at a fixed number of sites. An atom's listed neighbours are only its nearest, and may leave out bonds that are over about a tenth longer. So these volumes and the series leave out the new site that a vacancy's atom may take elsewhere, which its formation volume and enthalpy would include. A charged defect's values depend on where its electrons go, and have the Fermi level tied to the valence band's top unless they name the conduction band. Where a strain splits either edge, dipoles and slopes take its mean, while the series takes the highest valence state and the lowest conduction one. Under biaxial strain the crystal is a film on the named plane with a free face, and under uniaxial stress a bar along the named direction with free sides, both by linear elasticity. Slopes are for the printed orientation under each equivalent plane or direction. The series takes at each sign the one that lowers the energy most, as if the defect could turn. Each charge is oriented and turned by itself, so the difference of two charges' printed slopes needn't be a level's. The values hold only for the printed form and its copies under the host's symmetry. Any form on an unlike site or along an unlike bond wasn't strained, though it can lie close in energy and have slopes of the other sign.", "notes": ["By the search it can also take the charge -3 and -1, at which it wasn't strained.", "All the methods share a supercell and k-point that needn't have the host's symmetry. Where an unpaired electron has nearly equal orbitals to choose from, that can pick one or turn the dipole.", "In HSE06 the correction for the charge's images gives +3 Å³ of the relaxation volume of the charge +3, which is less sure for that."], "host_crystal": {"space_group": "Ia-3", "a_b_c_Å": {"HSE06": [10.587, 10.587, 10.587], "DD-r²SCAN": [10.566, 10.566, 10.566], "r²SCAN": [10.609, 10.609, 10.609]}, "volume_per_atom_Å3": {"HSE06": 14.83, "DD-r²SCAN": 14.75, "r²SCAN": 14.93}, "bulk_modulus_GPa": {"HSE06": 149, "DD-r²SCAN": 156, "r²SCAN": 149}, "elastic_constants_in_HSE06_GPa": {"C11": 226, "C12": 110, "C44": 76}, "band_gap_eV": {"HSE06": 5.69, "DD-r²SCAN": 6.87, "r²SCAN": 4.67}, "gap_under_pressure_meV_per_GPa": {"HSE06": 28.9, "DD-r²SCAN": 29.2, "r²SCAN": 27.2}, "dipole_to_add_per_unit_charge_for_the_conduction_band_in_HSE06_eV": [4.3, 4.3, 4.3, 0.0, 0.0, 0.0]}, "states": [{"charge": 3, "net_spin_μB": 0, "structure_in_HSE06": {"point_group_within_0.1_Å": "1", "in_words": "One Si has 4 O at 1.66 to 1.69 Å, and lies 0.35 Å from a site of Y, which in the perfect crystal has 6 neighbours at a mean 2.28 Å. A site of O, which in the perfect crystal has 4 neighbours at a mean 2.28 Å, is empty, with 3 Y at 2.34 to 2.48 Å and 1 Si at 2.44 Å from its middle. The host's other largest moves are O by 0.95 Å, O by 0.67 Å, O by 0.44 Å and O by 0.37 Å.", "nearest_atoms_Å": ["Si 0.79 -0.57 0.73", "O 1.80 -1.57 1.61", "O -0.13 -1.42 -0.36", "O -0.11 0.50 1.66", "O 1.82 0.40 -0.19", "Y -1.88 -1.12 -1.93", "Y -1.90 2.03 0.88", "Y 0.97 2.08 -1.60", "O -0.98 -2.19 2.47"]}, "Bader_charges_and_volumes_in_HSE06": "Si +3.27 e and 3.1 Å³; the perfect host's O -1.49 e and 16.2 Å³; the perfect host's Y +2.23 e and 12.8 Å³", "elastic_dipole_eV": {"HSE06": [-8.8, -7.4, -7.8, 1.0, -5.2, 3.2], "DD-r²SCAN": [-10.1, -8.8, -9.1, 0.7, -5.3, 3.0], "r²SCAN": [-9.3, -8.1, -8.5, 0.5, -5.0, 2.8]}, "relaxation_volume_Å3": {"HSE06": -8.6, "DD-r²SCAN": -9.5, "r²SCAN": -9.3}, "relaxation_volume_with_the_Fermi_level_at_the_conduction_band_Å3": {"HSE06": 5.3, "DD-r²SCAN": 4.5, "r²SCAN": 3.8}, "slopes_of_the_formation_energy": {"meV_per_%_of_biaxial_strain": {"(0 0 1)": {"HSE06": 86, "DD-r²SCAN": 97, "r²SCAN": 89}, "(0 1 0)": {"HSE06": 94, "DD-r²SCAN": 104, "r²SCAN": 96}, "(1 0 0)": {"HSE06": 66, "DD-r²SCAN": 78, "r²SCAN": 72}}, "meV_per_%_of_strain_under_uniaxial_stress": {"[1 1 0]": {"HSE06": -4, "DD-r²SCAN": 4, "r²SCAN": 3}, "[1 -1 0]": {"HSE06": 73, "DD-r²SCAN": 75, "r²SCAN": 69}, "[1 0 -1]": {"HSE06": -25, "DD-r²SCAN": -21, "r²SCAN": -21}, "[1 0 1]": {"HSE06": 100, "DD-r²SCAN": 105, "r²SCAN": 99}, "[0 1 -1]": {"HSE06": 38, "DD-r²SCAN": 40, "r²SCAN": 35}, "[0 1 1]": {"HSE06": 14, "DD-r²SCAN": 23, "r²SCAN": 23}}}}, {"charge": 2, "net_spin_μB": 1, "structure_in_HSE06": {"point_group_within_0.04_Å": "1", "in_words": "One Si has 4 O at 1.68 to 1.69 Å, and lies 0.33 Å from a site of Y, which in the perfect crystal has 6 neighbours at a mean 2.28 Å. A site of O, which in the perfect crystal has 4 neighbours at a mean 2.28 Å, is empty, with 3 Y at 2.22 to 2.36 Å and 1 Si at 2.48 Å from its middle. The host's other largest moves are O by 0.78 Å, O by 0.73 Å, O by 0.41 Å and O by 0.39 Å. The largest moments, in μB, are 0.25 on Y, 0.23 on Y and 0.20 on Y.", "nearest_atoms_Å": ["Si 0.80 -0.61 0.73", "O 1.82 -1.57 1.65", "O -0.10 0.46 1.66", "O -0.07 -1.61 -0.30", "O 1.83 0.35 -0.19", "Y -1.84 -0.97 -1.88", "Y -1.87 2.01 0.78", "Y 0.86 2.05 -1.59", "O -0.99 -2.18 2.51"]}, "elastic_dipole_eV": {"HSE06": [-12.6, -11.3, -10.4, -1.0, -2.6, 1.1], "DD-r²SCAN": [-13.9, -12.6, -11.7, -1.4, -2.6, 0.9], "r²SCAN": [-13.0, -11.8, -11.0, -1.4, -2.5, 0.8]}, "relaxation_volume_Å3": {"HSE06": -12.3, "DD-r²SCAN": -13.1, "r²SCAN": -12.8}, "relaxation_volume_with_the_Fermi_level_at_the_conduction_band_Å3": {"HSE06": -3.0, "DD-r²SCAN": -3.7, "r²SCAN": -4.1}, "slopes_of_the_formation_energy": {"meV_per_%_of_biaxial_strain": {"(0 0 1)": {"HSE06": 137, "DD-r²SCAN": 148, "r²SCAN": 138}, "(0 1 0)": {"HSE06": 120, "DD-r²SCAN": 130, "r²SCAN": 121}, "(1 0 0)": {"HSE06": 93, "DD-r²SCAN": 104, "r²SCAN": 97}}, "meV_per_%_of_strain_under_uniaxial_stress": {"[1 1 0]": {"HSE06": 42, "DD-r²SCAN": 50, "r²SCAN": 45}, "[1 -1 0]": {"HSE06": 68, "DD-r²SCAN": 70, "r²SCAN": 65}, "[1 0 -1]": {"HSE06": 16, "DD-r²SCAN": 22, "r²SCAN": 18}, "[1 0 1]": {"HSE06": 79, "DD-r²SCAN": 83, "r²SCAN": 79}, "[0 1 -1]": {"HSE06": 25, "DD-r²SCAN": 25, "r²SCAN": 22}, "[0 1 1]": {"HSE06": 50, "DD-r²SCAN": 59, "r²SCAN": 56}}}}, {"charge": 1, "net_spin_μB": 0, "structure_in_HSE06": {"point_group_within_0.1_Å": "1", "in_words": "One Si has 3 O at 1.73 to 1.74 Å, and lies 0.36 Å from a site of Y, which in the perfect crystal has 6 neighbours at a mean 2.28 Å. A site of O, which in the perfect crystal has 4 neighbours at a mean 2.28 Å, is empty, with 3 Y at 2.36 to 2.42 Å and 1 Si at 2.46 Å from its middle. The host's other largest moves are O by 0.64 Å, O by 0.44 Å, O by 0.43 Å and O by 0.31 Å.", "nearest_atoms_Å": ["Si 0.58 0.82 0.70", "O 1.67 1.83 -0.18", "O 1.66 -0.14 1.64", "O -0.21 1.94 1.76", "Y 0.65 -1.91 -2.39", "Y -2.13 -1.88 0.80", "Y -2.10 0.56 -1.98", "O -1.24 2.30 -1.09", "O -1.25 -0.76 2.43"]}, "Bader_charges_and_volumes_in_HSE06": "Si +1.85 e and 17.5 Å³", "elastic_dipole_eV": {"HSE06": [-10.5, -7.1, -7.1, -1.0, 0.6, 1.6], "DD-r²SCAN": [-11.4, -7.8, -7.8, -1.1, 0.6, 1.6], "r²SCAN": [-10.6, -7.2, -7.3, -1.0, 0.7, 1.6]}, "relaxation_volume_Å3": {"HSE06": -8.9, "DD-r²SCAN": -9.2, "r²SCAN": -9.0}, "relaxation_volume_with_the_Fermi_level_at_the_conduction_band_Å3": {"HSE06": -4.2, "DD-r²SCAN": -4.6, "r²SCAN": -4.6}, "slopes_of_the_formation_energy": {"meV_per_%_of_biaxial_strain": {"(0 0 1), (0 1 0)": {"HSE06": 107, "DD-r²SCAN": 114, "r²SCAN": 105}, "(1 0 0)": {"HSE06": 39, "DD-r²SCAN": 43, "r²SCAN": 38}}, "meV_per_%_of_strain_under_uniaxial_stress": {"[1 1 0]": {"HSE06": 24, "DD-r²SCAN": 26, "r²SCAN": 22}, "[1 -1 0]": {"HSE06": 62, "DD-r²SCAN": 66, "r²SCAN": 62}, "[1 0 -1]": {"HSE06": 50, "DD-r²SCAN": 54, "r²SCAN": 51}, "[1 0 1]": {"HSE06": 35, "DD-r²SCAN": 38, "r²SCAN": 35}, "[0 1 -1]": {"HSE06": 3, "DD-r²SCAN": 4, "r²SCAN": 4}, "[0 1 1]": {"HSE06": 28, "DD-r²SCAN": 30, "r²SCAN": 27}}}}], "levels": [{"transition": "(+3/+2)", "above_the_valence_band_eV": {"HSE06": 3.37, "DD-r²SCAN": 3.97, "r²SCAN": 2.56}, "growth_of_its_distance_from_the_valence_band_meV_per_GPa": {"HSE06": -23, "DD-r²SCAN": -22, "r²SCAN": -22}, "growth_of_its_distance_from_the_conduction_band_meV_per_GPa": {"HSE06": 52, "DD-r²SCAN": 51, "r²SCAN": 49}}, {"transition": "(+2/+1)", "notes": ["These charges' lowest forms are different centres, on unlike sites, along unlike axes or with their parts exchanged. So this level and its shifts hold only if the defect can move from one to the other."], "above_the_valence_band_eV": {"HSE06": 4.0, "DD-r²SCAN": 4.85, "r²SCAN": 3.22}, "growth_of_its_distance_from_the_valence_band_meV_per_GPa": {"HSE06": 21, "DD-r²SCAN": 24, "r²SCAN": 24}, "growth_of_its_distance_from_the_conduction_band_meV_per_GPa": {"HSE06": 8, "DD-r²SCAN": 5, "r²SCAN": 3}}], "agreement_of_the_methods": "Each of the defect's volumes and slopes has 3 methods. Of the 34 that aren't close to zero, they agree on every sign, and their range is a median 10% of the largest size. They agree on the order of the charges' volumes.", "series_in_HSE06": {"hydrostatic_pressure": {"volume_change_%": [-1.5, 0.0, 1.5], "pressure_GPa": [2.31, 0.0, -2.16], "band_gap_eV": [5.75, 5.685, 5.621], "charge_+3": {"change_in_formation_energy_meV": [-128, 0, 101], "the_same_at_the_conduction_band_meV": [66, 0, -92], "mean_distance_from_Si_to_its_4_nearest_O_Å": [1.672, 1.674, 1.676], "mean_distance_from_an_empty_site_of_O_to_its_neighbours_Å": [2.41, 2.426, 2.44]}, "charge_+2": {"change_in_formation_energy_meV": [-178, 0, 153], "the_same_at_the_conduction_band_meV": [-49, 0, 25], "mean_distance_from_Si_to_its_4_nearest_O_Å": [1.677, 1.68, 1.683], "mean_distance_from_an_empty_site_of_O_to_its_neighbours_Å": [2.327, 2.344, 2.36]}, "charge_+1": {"change_in_formation_energy_meV": [-132, 0, 112], "the_same_at_the_conduction_band_meV": [-68, 0, 48], "mean_distance_from_Si_to_its_3_nearest_O_Å": [1.727, 1.729, 1.731], "mean_distance_from_an_empty_site_of_O_to_its_neighbours_Å": [2.384, 2.409, 2.435]}, "(+3/+2)_above_the_valence_band_eV": [3.318, 3.368, 3.42], "(+2/+1)_between_different_centres_above_the_valence_band_eV": [4.048, 4.002, 3.961]}, "biaxial_strain_on_(0 0 1)_unless_another_is_named": {"strain_%": [-2.0, -1.0, 0.0, 1.0, 2.0], "stress_GPa": [-4.82, -2.34, 0.0, 2.22, 4.31], "volume_change_per_unit_strain": 1.02, "band_gap_eV": [5.732, 5.714, 5.685, 5.617, 5.537], "rise_of_the_valence_top_beyond_its_mean_slope_meV": [33, 13, 0, 23, 56], "charge_+3": {"plane": ["(0 1 0)", "(0 1 0)", null, "(1 0 0)", "(1 0 0)"], "change_in_formation_energy_meV": [-156, -66, 0, 111, 219], "the_same_at_the_conduction_band_meV": [-16, 20, 0, -94, -226], "mean_distance_from_Si_to_its_4_nearest_O_Å": [1.669, 1.671, 1.674, 1.675, 1.676], "mean_distance_from_an_empty_site_of_O_to_its_neighbours_Å": [2.413, 2.42, 2.426, 2.437, 2.448]}, "charge_+2": {"plane": ["(0 0 1)", "(0 0 1)", null, "(1 0 0)", "(1 0 0)"], "change_in_formation_energy_meV": [-269, -124, 0, 120, 235], "the_same_at_the_conduction_band_meV": [-175, -66, 0, -17, -62], "mean_distance_from_Si_to_its_4_nearest_O_Å": [1.675, 1.678, 1.68, 1.681, 1.682], "mean_distance_from_an_empty_site_of_O_to_its_neighbours_Å": [2.314, 2.329, 2.344, 2.356, 2.37]}, "charge_+1": {"plane": ["(0 0 1)", "(0 0 1)", null, "(1 0 0)", "(1 0 0)"], "change_in_formation_energy_meV": [-245, -108, 0, 47, 80], "the_same_at_the_conduction_band_meV": [-198, -80, 0, -21, -68], "mean_distance_from_Si_to_its_3_nearest_O_Å": [1.726, 1.728, 1.729, 1.73, 1.731], "mean_distance_from_an_empty_site_of_O_to_its_neighbours_Å": [2.382, 2.395, 2.409, 2.429, 2.449]}, "(+3/+2)_above_the_valence_band_eV": [3.255, 3.311, 3.368, 3.377, 3.384], "(+2/+1)_between_different_centres_above_the_valence_band_eV": [4.026, 4.017, 4.002, 3.93, 3.848]}, "uniaxial_stress_along_[1 1 0]_unless_another_is_named": {"strain_%": [-1.0, 0.0, 1.0], "stress_GPa": [-1.86, 0.0, 1.8], "volume_change_per_unit_strain": 0.41, "band_gap_eV": [5.696, 5.685, 5.658], "rise_of_the_valence_top_beyond_its_mean_slope_meV": [5, 0, 8], "charge_+3": {"direction": ["[1 0 1]", null, "[1 0 -1]"], "change_in_formation_energy_meV": [-89, 0, -11], "the_same_at_the_conduction_band_meV": [-57, 0, -93], "mean_distance_from_Si_to_its_4_nearest_O_Å": [1.672, 1.674, 1.674], "mean_distance_from_an_empty_site_of_O_to_its_neighbours_Å": [2.422, 2.426, 2.427]}, "charge_+2": {"direction": ["[1 0 1]", null, "[1 0 -1]"], "change_in_formation_energy_meV": [-72, 0, 25], "the_same_at_the_conduction_band_meV": [-51, 0, -30], "mean_distance_from_Si_to_its_4_nearest_O_Å": [1.679, 1.68, 1.68], "mean_distance_from_an_empty_site_of_O_to_its_neighbours_Å": [2.34, 2.344, 2.344]}, "charge_+1": {"direction": ["[1 -1 0]", null, "[0 1 -1]"], "change_in_formation_energy_meV": [-62, 0, 6], "the_same_at_the_conduction_band_meV": [-52, 0, -21], "mean_distance_from_Si_to_its_3_nearest_O_Å": [1.729, 1.729, 1.731], "mean_distance_from_an_empty_site_of_O_to_its_neighbours_Å": [2.407, 2.409, 2.413]}, "(+3/+2)_above_the_valence_band_eV": [3.385, 3.368, 3.404], "(+2/+1)_between_different_centres_above_the_valence_band_eV": [4.012, 4.002, 3.983]}}, "run_times": ["HSE06 relaxation and search for lower states of the perfect supercell, in the DFT code (160 atoms): 39 s on one H200.", "HSE06 relaxation and search for lower states, in the DFT code, 3 runs (159 atoms): 39 to 45 s each on one H100.", "HSE06 relaxations and searches for lower states under strain of the perfect supercell, in the DFT code, 5 runs (160 atoms): 66 to 134 s each on one H200.", "HSE06 relaxations and searches for lower states under strain of the perfect supercell, in the DFT code, 3 runs (160 atoms): 72 to 123 s each on one H100.", "HSE06 relaxations and searches for lower states under strain, in the DFT code, 3 runs (159 atoms): 259 to 289 s each on one H100.", "DD-r²SCAN relaxation and search for lower states of the perfect supercell, in the DFT code (160 atoms): 51 s on one H200.", "DD-r²SCAN relaxation and search for lower states, in the DFT code, 3 runs (159 atoms): 58 to 72 s each on one H100.", "r²SCAN relaxation and search for lower states of the perfect supercell, in the DFT code (160 atoms): 117 s on 16 vCPUs (AMD EPYC).", "r²SCAN relaxation and search for lower states, in the DFT code, 3 runs (159 atoms): 382 to 887 s each on 16 vCPUs (Intel Xeon)."]}